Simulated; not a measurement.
{"series": "Selective deposition: Mo(CO)₆ [hexacarbonylmolybdenum] on a layer of Si(nPr)(OMe)₃ [trimethoxy(propyl)silane] on each surface", "what_changes": "the surface", "about": "These values are gathered from the members' own records, and the series may have further members that aren't given here. A pair of members is compared in the methods that have both. The methods disagree on it if two put it in opposite orders, each by more than any stated margin, and it's otherwise too close to tell if one is within that margin. Signs are counted likewise. A percentage is null where the mean size is within the margin. Agreement between methods doesn't show that they're right.", "quantities": [{"quantity": "the whole precursor's adsorption energy on the full layer, in eV", "methods_and_checks": ["Plane-wave PAW DFT on slabs in the DFT code. Learned potentials proposed the structures, r²SCAN+rVV10 converged them, and any other method is a single point on those. Energies have no zero-point terms. Each member has the fastest of its searched reactions, by transition-state theory at 250 °C and 10 Pa, so the sort can change along the series. A product can fall back until its by-product leaves, or until a further step uses it up, which is assumed to take a second. An H atom that splits off an arriving molecule on a metal is assumed not to return. The layer is one packing in a small periodic cell, on an ideal slab, and a missing molecule repeats in every cell. A real layer has a range of gaps, and boundaries and dirt, and can spread aside to make room. A co-reactant can also change it, as by hydrolysing a silane's remaining ligands. So these numbers don't say whether a real film grows. No barrier in a layer has been checked against a measurement. Forty cases on layers were searched again, from another seed and with twice the effort. In r²SCAN+rVV10, 76 bound states moved by 0.06 eV on average (5% of the binding), and three were lower by 0.2 to 0.9 eV. 126 reactions' tops moved by 0.15 eV (13% of their mean distance from the gas's level): 12 were lower by 0.2 to 1.3 eV, and 14 higher by 0.2 to 1.0. So the fastest rate at 250 °C moved over a hundredfold on 17 of 75 faces. Both searches share their potentials and their rules for sites, and can miss the same path. These are calculated steps on ideal slabs, and no forecast of whether or where a film grows, even where the methods agree. A rule that we built on such steps called 22 of 50 published cases of selective deposition rightly (44%), where always saying “no selectivity” gets 25."], "members": [{"member": "amorphous SiO₂ with 4.1 OH per nm²", "r²SCAN+rVV10": -0.47, "rev-vdW-DF2": -0.45, "optB88-vdW": -0.65, "HSE06-D3(BJ)": -0.52, "ωB97M-V": -0.48}, {"member": "bare W(110)", "r²SCAN+rVV10": -0.63, "rev-vdW-DF2": -0.56, "optB88-vdW": -0.81}]}, {"quantity": "the energy of the fastest reaction's top on the full layer, from the reactants, in eV"}, {"quantity": "the whole precursor's adsorption energy on the layer with one molecule missing, in eV", "methods_and_checks": ["Plane-wave PAW DFT on slabs in the DFT code. Learned potentials proposed the structures, r²SCAN+rVV10 converged them, and any other method is a single point on those. Energies have no zero-point terms. Each member has the fastest of its searched reactions, by transition-state theory at 250 °C and 10 Pa, so the sort can change along the series. A product can fall back until its by-product leaves, or until a further step uses it up, which is assumed to take a second. An H atom that splits off an arriving molecule on a metal is assumed not to return. The layer is one packing in a small periodic cell, on an ideal slab, and a missing molecule repeats in every cell. A real layer has a range of gaps, and boundaries and dirt, and can spread aside to make room. A co-reactant can also change it, as by hydrolysing a silane's remaining ligands. So these numbers don't say whether a real film grows. No barrier in a layer has been checked against a measurement. Forty cases on layers were searched again, from another seed and with twice the effort. In r²SCAN+rVV10, 76 bound states moved by 0.06 eV on average (5% of the binding), and three were lower by 0.2 to 0.9 eV. 126 reactions' tops moved by 0.15 eV (13% of their mean distance from the gas's level): 12 were lower by 0.2 to 1.3 eV, and 14 higher by 0.2 to 1.0. So the fastest rate at 250 °C moved over a hundredfold on 17 of 75 faces. Both searches share their potentials and their rules for sites, and can miss the same path. These are calculated steps on ideal slabs, and no forecast of whether or where a film grows, even where the methods agree. A rule that we built on such steps called 22 of 50 published cases of selective deposition rightly (44%), where always saying “no selectivity” gets 25."], "members": [{"member": "amorphous SiO₂ with 4.1 OH per nm²", "r²SCAN+rVV10": -0.74, "rev-vdW-DF2": -0.56, "optB88-vdW": -0.93, "HSE06-D3(BJ)": -0.75, "ωB97M-V": -0.76}, {"member": "bare W(110)", "r²SCAN+rVV10": -0.8, "rev-vdW-DF2": -0.62, "optB88-vdW": -0.9}]}, {"quantity": "the energy of the fastest reaction's top on the layer with one molecule missing, from the reactants, in eV"}]}